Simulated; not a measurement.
{"material": "F-43m InSb(110) on Pna2₁ BiInO₃(100)", "family": "junctions of semiconductors and insulators", "design": {"substrate": "BiInO3", "film": "InSb", "fit": 1}, "method": "One abrupt interface between two stoichiometric slabs in vacuum, at 0 K, with the film strained to the substrate. Indices are on the axes of each space group's standard setting. Each crystal was relaxed beforehand in r²SCAN+rVV10 in VASP. The learned potential PET-MAD ranked its faces and endings, and with D3 chose the arrangement, and but for magnetic metals and some other magnets set the film's thinning and inner displacements and each slab's far face, which DFT holds as they are. r²SCAN+rVV10 in our DFT code (PAW, 480 eV, dipole correction) relaxed up to 6 Å on each side of the interface, and the same atoms of each slab alone, for up to three pairs of endings. The values are those of the pair with the highest work of separation less the cost of its two cuts, which is the potential's less what the bare slabs gain in DFT. Band edges are those of the unstrained bulk crystals in HSE06, plus any spin–orbit shift, lined up by the atoms' potentials in each slab's middle, and followed to the interface along any field there. The spin–orbit shifts of BiInO₃ and InSb are HSE06's own, on that build. They're how far the whole zone's edges move, against the mean potential, when the coupling is turned on.", "check_against_measurements": {"summary": "The valence offsets were compared with published measurements on 103 pairs, whatever face was measured, and the conduction offsets on 40, many of them derived from measured gaps. They were 0.91 and 0.93 eV off (root mean square). Half of the valence offsets were within 0.38 eV, but 19 missed by over 1 eV, and the worst by 3.9 eV. Sorted afterwards, those with a face that is said to be made neutral by a partly filled plane, or with a warning of a field, did no better than predicting no change, and those with a gap of over 6 eV were about 1.2 eV off. The work and the dipole are unchecked. About a fifth of the library was added after this comparison: most of its magnets, ordered alloys and semimetals, every crystal of over 24 atoms, and those with Pr, Nd or a noble gas.", "properties": {"valence offset": {"bar": "missed, with a mean error in a change of 0.92 eV, against a bar of 0.35 and 1.76 for predicting no change", "least_change_taken_as_resolved": "0.95 eV"}, "conduction offset": {"bar": "missed, with a mean error in a change of 0.70 eV, against a bar of 0.35 and 1.42 for predicting no change", "least_change_taken_as_resolved": "0.95 eV"}}}, "known_limit": "Our DFT code often warns that a k-mesh, which is shifted off Γ, lacks the crystal's symmetry. For 107 bulk crystals with that warning, the HSE06 gaps were within 0.1 eV of VASP's. Its effect on the slabs is untested.", "warnings": ["Nothing tests how far the two crystals would react in time, or whether this interface could be grown. Other faces, endings or oxygen contents can give very different values."], "caution": "Some of these results are doubtful; see the notes after them.", "substrate": {"formula": "BiInO3", "space_group": "Pna2_1", "lattice_lengths_A": [5.972, 5.618, 8.322], "face": "(100)", "cells_in_the_ending": 1, "outer_planes_before_relaxing": "O₂, BiO at 0.9 Å, In₂O at 1.3 Å, Bi at 1.6 Å", "on_the_relaxed_bare_face": "each element's outermost atom lies at a depth of 0.0 Å for O, 0.5 Å for Bi and 1.1 Å for In", "hse06_gap_eV": 3.68, "r2scan_rvv10_gap_without_spin_orbit_coupling_eV": 3.42, "spin_orbit_coupling_included": true, "bare_ionisation_energy_eV": 6.92, "bare_electron_affinity_eV": 3.24}, "film": {"formula": "InSb", "space_group": "F-43m", "lattice_lengths_A": [6.528, 6.528, 6.528], "face": "(110)", "cells_in_the_ending": 1, "outer_planes_before_relaxing": "InSb, InSb at 2.3 Å", "on_the_relaxed_bare_face": "each element's outermost atom lies at a depth of 0.0 Å for Sb and 0.8 Å for In", "note": "The lattice lengths are the unstrained crystal's, and the bare levels the strained film's.", "hse06_gap_eV": 0.06, "r2scan_rvv10_gap_without_spin_orbit_coupling_eV": 0.09, "spin_orbit_coupling_included": true, "bare_ionisation_energy_eV": 4.62, "bare_electron_affinity_eV": 4.56}, "fit": "3 cells of InSb(110) on 2 of BiInO₃(100), with [1-1-2] along [001], in 93.5 Å² and 200 atoms; the film is strained by +4.1% and −0.6% in the plane and −1.1% along its normal", "values": {"valence_offset_eV": 2.21, "conduction_offset_eV": -1.41, "work_of_separation_J_per_m2": 0.72, "shortest_distance_across_A": 2.0, "interface_dipole_eV": -0.09, "alignment": "straddling (type I), with the lower conduction edge in InSb and the higher valence edge in InSb"}, "standard_errors": {}, "definitions": {"valence_offset_eV": "The film's valence edge less the substrate's.", "conduction_offset_eV": "The film's conduction edge less the substrate's.", "work_of_separation_J_per_m2": "The energy to part the interface into two relaxed slabs, with the film still strained.", "shortest_distance_across_A": "The shortest distance between an atom of the substrate and one of the film.", "interface_dipole_eV": "How far joining raises the film's levels against the substrate's, from where a common vacuum level puts them."}, "search": ["the learned potential PET-MAD, with D3's dispersion, relaxed 32 placings, and has a work of separation of 0.68 J/m² for this one", "BiInO₃ ends, before relaxing and in one cell of its face, in O₂, BiO at 0.9 Å, In₂O at 1.3 Å, Bi at 1.6 Å", "InSb ends, before relaxing and in one cell of its face, in InSb, InSb at 2.3 Å"], "other_endings": [], "bonding": "shortest distance across 2.00 Å (Sb–O, the film's atom first); contacts within 1.17 times their covalent radii and 0.7 Å of both atoms' shortest: Sb–O 1.1 per nm² at 2.00 Å, In–O 2.1 per nm² at 2.11–2.13 Å, In–In 1.1 per nm² at 2.89 Å, Sb–In 1.1 per nm² at 2.95 Å, Sb–Bi 1.1 per nm² at 3.06 Å", "structure": {"cell_A": [[0.0, 8.322, 0.0], [-11.237, 0.0, 0.0], [0.0, 0.0, 56.0]], "symbols": "O O Bi O In In O Bi O O O O Bi O In In O Bi O O O O Bi O In In O Bi O O O O Bi O In In O Bi O O O O Bi O In In O Bi O O O O Bi O In In O Bi O O O O Bi O In In O Bi O O O O Bi O In In O Bi O O O O Bi O In In O Bi O O O O Bi O In In O Bi O O O O Bi O In In O Bi O O O O Bi O In In O Bi O O O O Bi O In In O Bi O O O O Bi O In In O Bi O O In Sb In Sb In Sb In Sb In Sb In Sb In Sb In Sb In Sb In Sb In Sb In Sb In Sb In Sb In Sb In Sb In Sb In Sb In Sb In Sb In Sb In Sb In Sb In Sb In Sb In Sb In Sb In Sb In Sb In Sb", "substrate_atoms": 140, "positions_from_the_learned_potential_A": [[-1.79, 5.84, 6.69], [-1.68, 1.86, 6.77], [-2.58, 0.0, 7.23], [-4.89, 3.95, 7.39], [-0.06, 5.93, 7.82], [-5.59, 2.03, 7.89], [-0.64, 8.03, 8.08], [-2.77, 4.31, 7.88], [-3.75, 6.19, 8.66], [-3.82, 1.15, 8.78], [-1.1, 5.35, 9.58], [-0.85, 1.95, 9.84], [-0.04, 8.25, 10.39], [-3.49, 3.85, 10.38], [-2.84, 5.98, 10.7], [-2.84, 1.85, 10.66], [-2.18, 8.02, 10.97], [-5.62, 4.11, 11.11], [-4.72, 6.11, 11.7], [-4.52, 1.2, 11.93], [-1.72, 5.37, 12.46], [-1.91, 1.94, 12.71], [-2.8, 8.31, 13.34], [-4.98, 3.87, 13.41], [-0.0, 6.02, 13.69], [-5.62, 1.86, 13.69], [-0.64, 8.03, 13.97], [-2.82, 4.15, 14.04], [-3.71, 6.1, 14.67], [-3.9, 1.2, 14.92], [-1.09, 5.37, 15.45], [-0.9, 1.94, 15.7], [-0.01, 8.31, 16.33], [-3.45, 3.87, 16.4], [-2.81, 6.02, 16.68], [-2.81, 1.86, 16.68], [-2.17, 8.03, 16.95], [-5.61, 4.15, 17.03], [-4.72, 6.1, 17.66], [-4.52, 1.2, 17.91], [-1.72, 5.37, 18.43], [-1.91, 1.94, 18.68], [-2.8, 8.31, 19.31], [-4.98, 3.87, 19.38], [-0.0, 6.02, 19.66], [-5.62, 1.86, 19.66], [-0.64, 8.03, 19.94], [-2.82, 4.15, 20.01], [-3.71, 6.1, 20.64], [-3.9, 1.2, 20.89], [-1.09, 5.37, 21.42], [-0.93, 1.92, 21.68], [-11.17, 0.08, 22.37], [-3.43, 3.86, 22.36], [-2.71, 5.96, 22.66], [-2.82, 1.86, 22.63], [-2.14, 8.02, 23.11], [-5.61, 4.11, 22.91], [-4.65, 6.12, 23.51], [-4.47, 1.06, 23.82], [-1.83, 5.3, 24.64], [-2.03, 2.07, 24.74], [-2.61, 0.06, 25.23], [-4.92, 3.78, 25.17], [-11.2, 6.06, 25.76], [-5.66, 1.72, 25.4], [-0.51, 8.12, 25.56], [-2.94, 3.98, 26.01], [-4.09, 5.81, 26.75], [-4.28, 1.54, 26.96], [-7.4, 5.84, 6.69], [-7.3, 1.86, 6.77], [-8.2, 0.0, 7.23], [-10.5, 3.95, 7.39], [-5.67, 5.93, 7.82], [-11.21, 2.03, 7.89], [-6.26, 8.03, 8.08], [-8.38, 4.31, 7.88], [-9.36, 6.19, 8.66], [-9.44, 1.15, 8.78], [-6.72, 5.35, 9.58], [-6.47, 1.95, 9.84], [-5.66, 8.25, 10.39], [-9.11, 3.85, 10.38], [-8.46, 5.98, 10.7], [-8.46, 1.85, 10.66], [-7.8, 8.02, 10.97], [-0.0, 4.11, 11.11], [-10.34, 6.11, 11.7], [-10.14, 1.2, 11.93], [-7.33, 5.37, 12.46], [-7.53, 1.94, 12.71], [-8.42, 8.31, 13.34], [-10.59, 3.87, 13.41], [-5.62, 6.02, 13.69], [-11.23, 1.86, 13.69], [-6.26, 8.03, 13.97], [-8.43, 4.15, 14.04], [-9.32, 6.1, 14.67], [-9.52, 1.2, 14.92], [-6.71, 5.37, 15.45], [-6.52, 1.94, 15.7], [-5.63, 8.31, 16.33], [-9.07, 3.87, 16.4], [-8.43, 6.02, 16.68], [-8.43, 1.86, 16.68], [-7.78, 8.03, 16.95], [-11.23, 4.15, 17.03], [-10.34, 6.1, 17.66], [-10.14, 1.2, 17.91], [-7.33, 5.37, 18.43], [-7.53, 1.94, 18.68], [-8.42, 8.31, 19.31], [-10.59, 3.87, 19.38], [-5.62, 6.02, 19.66], [-11.23, 1.86, 19.66], [-6.26, 8.03, 19.94], [-8.43, 4.15, 20.01], [-9.32, 6.1, 20.64], [-9.52, 1.2, 20.89], [-6.71, 5.37, 21.42], [-6.49, 1.95, 21.67], [-5.64, 8.24, 22.19], [-9.06, 3.87, 22.39], [-8.45, 6.02, 22.62], [-8.4, 1.84, 22.69], [-7.78, 8.03, 22.77], [-11.14, 4.07, 23.09], [-10.36, 6.07, 23.65], [-10.22, 1.45, 23.85], [-7.22, 5.42, 24.34], [-7.5, 2.15, 24.62], [-8.5, 8.05, 25.29], [-10.44, 3.88, 25.35], [-5.54, 6.18, 25.38], [-11.03, 1.8, 25.97], [-6.4, 8.02, 25.88], [-8.38, 4.19, 25.94], [-9.15, 6.2, 26.37], [-9.11, 0.98, 26.87], [-7.46, 5.24, 48.49], [-4.78, 4.95, 49.31], [-7.74, 0.65, 46.86], [-8.65, 3.38, 46.78], [-7.72, 4.85, 44.52], [-4.89, 4.82, 44.52], [-7.72, 0.69, 42.24], [-8.63, 3.43, 42.24], [-7.72, 4.85, 39.96], [-4.89, 4.82, 39.96], [-7.72, 0.69, 37.68], [-8.63, 3.43, 37.68], [-7.72, 4.85, 35.4], [-4.89, 4.82, 35.4], [-7.72, 0.69, 33.11], [-8.63, 3.43, 33.11], [-7.65, 5.0, 30.98], [-4.84, 4.86, 30.81], [-7.99, 1.03, 28.67], [-8.82, 3.63, 28.91], [-11.2, 8.02, 48.49], [-8.52, 7.73, 49.31], [-0.25, 3.42, 46.86], [-1.16, 6.16, 46.78], [-0.23, 7.63, 44.52], [-8.63, 7.59, 44.52], [-0.23, 3.47, 42.24], [-1.14, 6.2, 42.24], [-0.23, 7.63, 39.96], [-8.63, 7.59, 39.96], [-0.23, 3.47, 37.68], [-1.14, 6.2, 37.68], [-0.23, 7.63, 35.4], [-8.63, 7.59, 35.4], [-0.23, 3.47, 33.11], [-1.14, 6.2, 33.11], [-0.22, 7.49, 30.76], [-8.63, 7.64, 30.83], [-0.34, 3.07, 28.52], [-1.01, 5.89, 28.51], [-3.71, 2.47, 48.49], [-1.03, 2.18, 49.31], [-3.99, 6.2, 46.86], [-4.91, 0.61, 46.78], [-3.98, 2.08, 44.52], [-1.14, 2.04, 44.52], [-3.98, 6.24, 42.24], [-4.89, 0.66, 42.24], [-3.98, 2.08, 39.96], [-1.14, 2.04, 39.96], [-3.98, 6.24, 37.68], [-4.89, 0.66, 37.68], [-3.98, 2.08, 35.4], [-1.14, 2.04, 35.4], [-3.98, 6.24, 33.11], [-4.89, 0.66, 33.11], [-3.98, 2.12, 30.85], [-1.18, 1.89, 30.91], [-3.76, 6.47, 28.72], [-5.05, 0.73, 28.62]], "relaxed_positions_A": [[-1.79, 5.84, 6.69], [-1.68, 1.86, 6.77], [-2.58, 0.0, 7.23], [-4.89, 3.95, 7.39], [-0.06, 5.93, 7.82], [-5.59, 2.03, 7.89], [-0.64, 8.03, 8.08], [-2.77, 4.31, 7.88], [-3.75, 6.19, 8.66], [-3.82, 1.15, 8.78], [-1.1, 5.35, 9.58], [-0.85, 1.95, 9.84], [-0.04, 8.25, 10.39], [-3.49, 3.85, 10.38], [-2.84, 5.98, 10.7], [-2.84, 1.85, 10.66], [-2.18, 8.02, 10.97], [-5.62, 4.11, 11.11], [-4.72, 6.11, 11.7], [-4.52, 1.2, 11.93], [-1.72, 5.37, 12.46], [-1.91, 1.94, 12.71], [-2.8, 8.31, 13.34], [-4.98, 3.87, 13.41], [-0.0, 6.02, 13.69], [-5.62, 1.86, 13.69], [-0.64, 8.03, 13.97], [-2.82, 4.15, 14.04], [-3.71, 6.1, 14.67], [-3.9, 1.2, 14.92], [-1.09, 5.37, 15.45], [-0.9, 1.94, 15.7], [-0.01, 8.31, 16.33], [-3.45, 3.87, 16.4], [-2.81, 6.02, 16.68], [-2.81, 1.86, 16.68], [-2.17, 8.03, 16.95], [-5.61, 4.15, 17.03], [-4.72, 6.1, 17.66], [-4.52, 1.2, 17.91], [-1.72, 5.37, 18.43], [-1.91, 1.94, 18.68], [-2.8, 8.31, 19.31], [-4.98, 3.87, 19.38], [-0.0, 6.02, 19.66], [-5.62, 1.86, 19.66], [-0.64, 8.03, 19.94], [-2.82, 4.15, 20.01], [-3.71, 6.1, 20.64], [-3.9, 1.2, 20.89], [-1.09, 5.37, 21.42], [-0.94, 1.92, 21.67], [-11.18, 0.1, 22.4], [-3.43, 3.87, 22.36], [-2.72, 5.97, 22.67], [-2.83, 1.87, 22.64], [-2.16, 8.02, 23.1], [-5.61, 4.13, 22.92], [-4.64, 6.12, 23.52], [-4.47, 1.07, 23.82], [-1.84, 5.31, 24.65], [-2.02, 2.06, 24.74], [-2.61, 0.05, 25.23], [-4.91, 3.79, 25.2], [-11.21, 6.07, 25.75], [-5.64, 1.73, 25.42], [-0.5, 8.12, 25.51], [-2.95, 4.0, 26.03], [-4.08, 5.83, 26.75], [-4.29, 1.56, 27.0], [-7.4, 5.84, 6.69], [-7.3, 1.86, 6.77], [-8.2, 0.0, 7.23], [-10.5, 3.95, 7.39], [-5.67, 5.93, 7.82], [-11.21, 2.03, 7.89], [-6.26, 8.03, 8.08], [-8.38, 4.31, 7.88], [-9.36, 6.19, 8.66], [-9.44, 1.15, 8.78], [-6.72, 5.35, 9.58], [-6.47, 1.95, 9.84], [-5.66, 8.25, 10.39], [-9.11, 3.85, 10.38], [-8.46, 5.98, 10.7], [-8.46, 1.85, 10.66], [-7.8, 8.02, 10.97], [-0.0, 4.11, 11.11], [-10.34, 6.11, 11.7], [-10.14, 1.2, 11.93], [-7.33, 5.37, 12.46], [-7.53, 1.94, 12.71], [-8.42, 8.31, 13.34], [-10.59, 3.87, 13.41], [-5.62, 6.02, 13.69], [-11.23, 1.86, 13.69], [-6.26, 8.03, 13.97], [-8.43, 4.15, 14.04], [-9.32, 6.1, 14.67], [-9.52, 1.2, 14.92], [-6.71, 5.37, 15.45], [-6.52, 1.94, 15.7], [-5.63, 8.31, 16.33], [-9.07, 3.87, 16.4], [-8.43, 6.02, 16.68], [-8.43, 1.86, 16.68], [-7.78, 8.03, 16.95], [-11.23, 4.15, 17.03], [-10.34, 6.1, 17.66], [-10.14, 1.2, 17.91], [-7.33, 5.37, 18.43], [-7.53, 1.94, 18.68], [-8.42, 8.31, 19.31], [-10.59, 3.87, 19.38], [-5.62, 6.02, 19.66], [-11.23, 1.86, 19.66], [-6.26, 8.03, 19.94], [-8.43, 4.15, 20.01], [-9.32, 6.1, 20.64], [-9.52, 1.2, 20.89], [-6.71, 5.37, 21.42], [-6.49, 1.95, 21.66], [-5.65, 8.25, 22.2], [-9.06, 3.88, 22.39], [-8.46, 6.04, 22.62], [-8.4, 1.85, 22.69], [-7.8, 8.04, 22.75], [-11.14, 4.07, 23.09], [-10.36, 6.06, 23.65], [-10.23, 1.49, 23.84], [-7.21, 5.46, 24.32], [-7.49, 2.09, 24.62], [-8.49, 8.07, 25.31], [-10.49, 3.9, 25.38], [-5.55, 6.18, 25.39], [-11.07, 1.81, 25.95], [-6.4, 8.02, 25.9], [-8.41, 4.2, 25.91], [-9.15, 6.2, 26.38], [-9.15, 0.97, 26.89], [-7.43, 5.22, 48.51], [-4.75, 4.93, 49.32], [-7.71, 0.62, 46.87], [-8.63, 3.36, 46.79], [-7.7, 4.83, 44.54], [-4.86, 4.79, 44.54], [-7.7, 0.67, 42.26], [-8.61, 3.4, 42.26], [-7.7, 4.83, 39.97], [-4.86, 4.79, 39.98], [-7.7, 0.67, 37.69], [-8.61, 3.4, 37.69], [-7.7, 4.83, 35.41], [-4.86, 4.79, 35.41], [-7.7, 0.67, 33.13], [-8.61, 3.4, 33.13], [-7.63, 4.97, 31.01], [-4.82, 4.84, 30.81], [-8.0, 1.04, 28.68], [-8.8, 3.66, 28.89], [-11.18, 7.99, 48.51], [-8.5, 7.7, 49.32], [-0.22, 3.4, 46.87], [-1.14, 6.13, 46.79], [-0.2, 7.6, 44.54], [-8.61, 7.57, 44.54], [-0.2, 3.44, 42.26], [-1.12, 6.18, 42.26], [-0.2, 7.6, 39.97], [-8.61, 7.57, 39.98], [-0.2, 3.44, 37.69], [-1.12, 6.18, 37.69], [-0.2, 7.6, 35.41], [-8.61, 7.57, 35.41], [-0.2, 3.44, 33.13], [-1.12, 6.18, 33.13], [-0.19, 7.46, 30.78], [-8.61, 7.62, 30.84], [-0.34, 3.04, 28.51], [-0.99, 5.9, 28.51], [-3.68, 2.44, 48.51], [-1.01, 2.15, 49.32], [-3.97, 6.17, 46.87], [-4.88, 0.58, 46.79], [-3.95, 2.05, 44.54], [-1.12, 2.02, 44.54], [-3.95, 6.22, 42.26], [-4.86, 0.63, 42.26], [-3.95, 2.05, 39.97], [-1.12, 2.02, 39.98], [-3.95, 6.22, 37.69], [-4.86, 0.63, 37.69], [-3.95, 2.05, 35.41], [-1.12, 2.02, 35.41], [-3.95, 6.22, 33.13], [-4.86, 0.63, 33.13], [-3.94, 2.11, 30.88], [-1.14, 1.86, 30.93], [-3.74, 6.47, 28.73], [-5.05, 0.71, 28.65]], "largest_force_eV_per_A": 0.056}, "notes_on_the_results": {"warnings": ["Spin–orbit coupling may close or invert InSb's gap, so its edges may be out by a few tenths of an eV.", "The crystals have begun to react or mix, and the values include that. These atoms have lost at least half of their shortest bonds to their own crystal, and are bonded to the other: 1 O of BiInO₃ (from Bi to Sb).", "The comparison with measurements had no search of the whole zone, and took every spin–orbit shift from r²SCAN, so it doesn't test how the edges of BiInO₃ and InSb are found here."]}, "run_times": ["structure search with the learned potential PET-MAD and D3 (200 atoms): 323 s on 16 vCPUs (Intel Xeon).", "r²SCAN+rVV10 potentials and edges of a bulk crystal in our DFT code, 2 runs (2 to 20 atoms): 5 to 10 s each on 16 vCPUs (AMD EPYC).", "HSE06 band edges of a bulk crystal in our DFT code (20 atoms): 13 s on 60 vCPUs (AMD EPYC).", "HSE06 band edges of a bulk crystal in our DFT code (2 atoms): 6 s on 16 vCPUs (AMD EPYC).", "r²SCAN+rVV10 relaxation of a slab in our DFT code, 3 runs (60 to 200 atoms): 36 to 537 s each on 16 vCPUs (AMD EPYC).", "r²SCAN+rVV10 single point of a slab in our DFT code, 3 runs (60 to 200 atoms): 78 to 395 s each on 16 vCPUs (AMD EPYC, Intel Xeon).", "HSE06 band edges of BiInO₃, at listed points and over the zone, in our DFT code (20 atoms): 39 s on 16 vCPUs (Intel Xeon).", "HSE06 band edges of BiInO₃ over the zone, without and with spin–orbit coupling, each started from r²SCAN, in our DFT code (20 atoms): 426 s on 16 vCPUs (Intel Xeon).", "HSE06 band edges of InSb, at listed points and over the zone, in our DFT code (2 atoms): 8 s on 16 vCPUs (AMD EPYC).", "HSE06 band edges of InSb over the zone, without and with spin–orbit coupling, each started from r²SCAN, in our DFT code (2 atoms): 74 s on 16 vCPUs (Intel Xeon)."]}